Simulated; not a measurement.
{"property": "how strain changes a point defect's energies", "host": "silicon", "formula": "Si", "defect": "Tc on a site of Si", "symbol": "Tc_Si", "method": "Plane-wave PAW DFT, in a supercell of 256 sites with one k-point away from Γ, Gaussian smearing of 0.01 eV and no symmetry, at 0 K and without vibrations, dispersion or spin–orbit coupling. Each charge starts from its own lowest site, structure and spin, which a search of many sites, rebonded shapes and random moves had found in r²SCAN and HSE06, without strain. HSE06 relaxed the atoms to 0.005 eV/Å without strain, and to 0.01 at each strain of the series. DD-r²SCAN and r²SCAN each moved the atoms again, without strain. Each method has its own lattice and elastic constants, and its cutoff's middle is 390 eV in HSE06, 570 eV in DD-r²SCAN and 570 eV in r²SCAN. DD-r²SCAN is a dielectric-dependent global hybrid on r²SCAN, whose 8.5% of exact exchange is the inverse of r²SCAN's optical permittivity. G₀W₀ gives only the slope of the host's gap, on r²SCAN's orbitals and lattice and among 6×6×6 k-points, and warned that its gap or screening isn't converged. Each relaxed cell was searched for lower electronic states, with an open shell's net spin held. A strained one starts from the unstrained structure and magnetic order, so another form may come lower under strain. Dipoles come from the stress less the perfect supercell's, averaged over the defect's own symmetry. Charged formation energies have Kumagai and Oba's correction, with r²SCAN's static permittivity and its slope in the strain. Their dipoles take the band edge's own slope, in place of the program's estimated offset.", "known_error": "Against measurements, and as a share of their mean size, HSE06 missed the volumes of 12 dopants in Si, Ge, GaAs and diamond by 20% on average, the pressure shifts of 16 levels in Si, Ge, GaAs and InP by 19%, and the traceless dipoles of 6 defects in Si and diamond by 26%, with every clear sign right. Most of those levels' shifts are largely the band's own. No other host was checked, and so no oxide or nitride.", "definitions": "Strain and stress are positive in tension. The conventional cell's a lies along x and its b in the plane of x and y, and tensors are listed as xx, yy, zz, yz, xz and xy. The elastic dipole is minus the formation energy's slope in the strain, with the atoms' chemical potentials fixed. The relaxation volume is that energy's slope in the pressure, where 1 Å³ is 6.24 meV/GPa. It's the crystal's change of volume at a fixed number of sites. An atom's listed neighbours are only its nearest, and may leave out bonds that are over about a tenth longer. A charged defect's values depend on where its electrons go, and have the Fermi level tied to the valence band's top unless they name the conduction band. Where a strain splits either edge, dipoles and slopes take its mean, while the series takes the highest valence state and the lowest conduction one. Under biaxial strain the crystal is a film on the named plane with a free face, and under uniaxial stress a bar along the named direction with free sides, both by linear elasticity. Slopes are for the printed orientation under each equivalent plane or direction. The series takes at each sign the one that lowers the energy most, as if the defect could turn. Each charge is oriented and turned by itself, so the difference of two charges' printed slopes needn't be a level's.", "notes": [], "host_crystal": {"space_group": "Fd-3m", "a_b_c_Å": {"HSE06": [5.439, 5.439, 5.439], "DD-r²SCAN": [5.438, 5.438, 5.438], "r²SCAN": [5.444, 5.444, 5.444]}, "volume_per_atom_Å3": {"HSE06": 20.11, "DD-r²SCAN": 20.1, "r²SCAN": 20.17}, "bulk_modulus_GPa": {"HSE06": 98, "DD-r²SCAN": 99, "r²SCAN": 97}, "elastic_constants_in_HSE06_GPa": {"C11": 169, "C12": 63, "C44": 81}, "band_gap_eV": {"HSE06": 1.14, "DD-r²SCAN": 1.13, "r²SCAN": 0.77}, "gap_under_pressure_meV_per_GPa": {"HSE06": -17.8, "DD-r²SCAN": -17.0, "r²SCAN": -17.7, "G₀W₀": -15.4}, "dipole_to_add_per_unit_charge_for_the_conduction_band_in_HSE06_eV": [-1.7, -1.7, -1.7, 0.0, 0.0, 0.0]}, "states": [{"charge": 1, "net_spin_μB": 2, "structure_in_HSE06": {"point_group_within_0.04_Å": "-43m", "in_words": "One Tc has 4 Si at 2.42 Å, and lies on a site of Si, which in the perfect crystal has 4 neighbours at a mean 2.35 Å. The largest moments, in μB, are 1.80 on Tc.", "nearest_atoms_Å": ["Tc 0.00 0.00 0.00", "Si 1.40 1.40 1.40", "Si 1.40 -1.40 -1.40", "Si -1.40 1.40 -1.40", "Si -1.40 -1.40 1.40"]}, "Bader_charges_and_volumes_in_HSE06": "Tc -0.50 e and 25.5 Å³", "elastic_dipole_eV": {"HSE06": [1.9, 1.9, 1.9, 0.0, 0.0, 0.0], "DD-r²SCAN": [1.9, 1.9, 1.9, 0.0, 0.0, 0.0], "r²SCAN": [1.8, 1.8, 1.8, 0.0, 0.0, 0.0]}, "relaxation_volume_Å3": {"HSE06": 3.0, "DD-r²SCAN": 3.1, "r²SCAN": 3.0}, "relaxation_volume_with_the_Fermi_level_at_the_conduction_band_Å3": {"HSE06": 0.2, "DD-r²SCAN": 0.4, "r²SCAN": 0.2}, "slopes_of_the_formation_energy": {"meV_per_%_of_biaxial_strain": {"(0 0 1), (0 1 0), (1 0 0)": {"HSE06": -23, "DD-r²SCAN": -24, "r²SCAN": -23}}, "meV_per_%_of_strain_under_uniaxial_stress": {"[1 1 0], [1 -1 0], [1 0 -1], [0 1 1], [1 0 1], [0 1 -1]": {"HSE06": -11, "DD-r²SCAN": -11, "r²SCAN": -11}}}}, {"charge": 0, "net_spin_μB": 1, "structure_in_HSE06": {"point_group_within_0.04_Å": "-42m", "in_words": "One Tc has 4 Si at 2.37 Å, and lies on a site of Si, which in the perfect crystal has 4 neighbours at a mean 2.35 Å. The largest moments, in μB, are 0.91 on Tc.", "nearest_atoms_Å": ["Tc 0.00 0.00 0.00", "Si 1.36 1.37 1.37", "Si 1.36 -1.37 -1.37", "Si -1.36 1.37 -1.37", "Si -1.36 -1.37 1.37"]}, "Bader_charges_and_volumes_in_HSE06": "Tc -0.62 e and 25.0 Å³", "elastic_dipole_eV": {"HSE06": [1.5, 0.2, 0.2, 0.0, 0.0, 0.0], "DD-r²SCAN": [1.6, 0.3, 0.3, 0.0, 0.0, 0.0], "r²SCAN": [1.5, 0.2, 0.2, 0.0, 0.0, 0.0]}, "relaxation_volume_Å3": {"HSE06": 1.1, "DD-r²SCAN": 1.2, "r²SCAN": 1.0}, "slopes_of_the_formation_energy": {"meV_per_%_of_biaxial_strain": {"(0 0 1), (0 1 0)": {"HSE06": -16, "DD-r²SCAN": -17, "r²SCAN": -16}, "(1 0 0)": {"HSE06": 6, "DD-r²SCAN": 7, "r²SCAN": 8}}, "meV_per_%_of_strain_under_uniaxial_stress": {"[1 1 0], [1 -1 0], [1 0 -1], [1 0 1]": {"HSE06": -7, "DD-r²SCAN": -8, "r²SCAN": -7}, "[0 1 1], [0 1 -1]": {"HSE06": 3, "DD-r²SCAN": 3, "r²SCAN": 4}}}}, {"charge": -1, "net_spin_μB": 0, "structure_in_HSE06": {"point_group_within_0.04_Å": "-43m", "in_words": "One Tc has 4 Si at 2.33 Å, and lies on a site of Si, which in the perfect crystal has 4 neighbours at a mean 2.35 Å.", "nearest_atoms_Å": ["Tc 0.00 0.00 0.00", "Si 1.34 1.34 1.34", "Si 1.34 -1.34 -1.34", "Si -1.34 1.34 -1.34", "Si -1.34 -1.34 1.34"]}, "Bader_charges_and_volumes_in_HSE06": "Tc -0.67 e and 24.4 Å³", "elastic_dipole_eV": {"HSE06": [-0.2, -0.2, -0.2, 0.0, 0.0, 0.0], "DD-r²SCAN": [-0.3, -0.3, -0.3, 0.0, 0.0, 0.0], "r²SCAN": [-0.4, -0.4, -0.4, 0.0, 0.0, 0.0]}, "relaxation_volume_Å3": {"HSE06": -0.4, "DD-r²SCAN": -0.4, "r²SCAN": -0.6}, "relaxation_volume_with_the_Fermi_level_at_the_conduction_band_Å3": {"HSE06": 2.4, "DD-r²SCAN": 2.3, "r²SCAN": 2.2}, "slopes_of_the_formation_energy": {"meV_per_%_of_biaxial_strain": {"(0 0 1), (0 1 0), (1 0 0)": {"HSE06": 3, "DD-r²SCAN": 3, "r²SCAN": 5}}, "meV_per_%_of_strain_under_uniaxial_stress": {"[1 1 0], [1 -1 0], [1 0 -1], [0 1 1], [1 0 1], [0 1 -1]": {"HSE06": 1, "DD-r²SCAN": 1, "r²SCAN": 2}}}}], "levels": [{"transition": "(+1/0)", "notes": ["In r²SCAN it lies outside the gap."], "above_the_valence_band_eV": {"HSE06": 0.03, "DD-r²SCAN": 0.04, "r²SCAN": -0.15}, "growth_of_its_distance_from_the_valence_band_meV_per_GPa": {"HSE06": -12, "DD-r²SCAN": -12, "r²SCAN": -12}, "growth_of_its_distance_from_the_conduction_band_meV_per_GPa": {"HSE06": -6, "DD-r²SCAN": -5, "r²SCAN": -5}}, {"transition": "(0/-1)", "above_the_valence_band_eV": {"HSE06": 0.46, "DD-r²SCAN": 0.42, "r²SCAN": 0.19}, "growth_of_its_distance_from_the_valence_band_meV_per_GPa": {"HSE06": -9, "DD-r²SCAN": -10, "r²SCAN": -10}, "growth_of_its_distance_from_the_conduction_band_meV_per_GPa": {"HSE06": -8, "DD-r²SCAN": -7, "r²SCAN": -7}}], "agreement_of_the_methods": "Each of the defect's volumes and slopes has 3 methods. Of the 10 that aren't close to zero, they agree on every sign, and their range is a median 9% of the largest size. They agree on the order of the charges' volumes.", "series_in_HSE06": {"hydrostatic_pressure": {"volume_change_%": [-1.5, 0.0, 1.5], "pressure_GPa": [1.52, 0.0, -1.42], "band_gap_eV": [1.109, 1.136, 1.162], "charge_+1": {"change_in_formation_energy_meV": [28, 0, -28], "the_same_at_the_conduction_band_meV": [1, 0, -2], "mean_distance_from_Tc_to_its_4_nearest_Si_Å": [2.407, 2.417, 2.429]}, "charge_0": {"change_in_formation_energy_meV": [10, 0, -10], "mean_distance_from_Tc_to_its_4_nearest_Si_Å": [2.361, 2.37, 2.379]}, "charge_-1": {"change_in_formation_energy_meV": [-4, 0, 3], "mean_distance_from_Tc_to_its_4_nearest_Si_Å": [2.321, 2.329, 2.338]}, "(+1/0)_above_the_valence_band_eV": [0.007, 0.025, 0.043], "(0/-1)_above_the_valence_band_eV": [0.449, 0.463, 0.477]}, "biaxial_strain_on_(0 0 1)_unless_another_is_named": {"strain_%": [-2.0, -1.0, 0.0, 1.0, 2.0], "stress_GPa": [-3.92, -1.9, 0.0, 1.8, 3.49], "volume_change_per_unit_strain": 1.26, "band_gap_eV": [0.89, 1.015, 1.136, 0.965, 0.799], "rise_of_the_valence_top_beyond_its_mean_slope_meV": [97, 46, 0, 86, 169], "what_spin–orbit_coupling_would_add_to_that_rise_meV": [0, 0, 0, -14, -16], "charge_+1": {"change_in_formation_energy_meV": [114, 62, 0, 56, 100], "the_same_at_the_conduction_band_meV": [-132, -59, 0, -115, -237], "mean_distance_from_Tc_to_its_4_nearest_Si_Å": [2.398, 2.408, 2.417, 2.427, 2.437]}, "charge_0": {"plane": ["(1 0 0)", "(1 0 0)", null, "(0 0 1)", "(0 0 1)"], "change_in_formation_energy_meV": [-39, -12, 0, -21, -50], "mean_distance_from_Tc_to_its_4_nearest_Si_Å": [2.355, 2.362, 2.37, 2.379, 2.387]}, "charge_-1": {"change_in_formation_energy_meV": [-115, -52, 0, -85, -171], "mean_distance_from_Tc_to_its_4_nearest_Si_Å": [2.315, 2.322, 2.329, 2.337, 2.345]}, "(+1/0)_above_the_valence_band_eV": [-0.128, -0.05, 0.025, -0.052, -0.124], "notes": ["At -2%, -1%, +1% and +2%, (+1/0) lies in the valence band, so the charge +1 isn't stable in the gap there, though the supercell holds it."], "(0/-1)_above_the_valence_band_eV": [0.388, 0.424, 0.463, 0.4, 0.342]}, "uniaxial_stress_along_[1 1 0]_unless_another_is_named": {"strain_%": [-1.0, 0.0, 1.0], "stress_GPa": [-1.76, 0.0, 1.7], "volume_change_per_unit_strain": 0.59, "band_gap_eV": [1.027, 1.136, 1.048], "rise_of_the_valence_top_beyond_its_mean_slope_meV": [74, 0, 40], "what_spin–orbit_coupling_would_add_to_that_rise_meV": [-13, 0, -5], "charge_+1": {"change_in_formation_energy_meV": [80, 0, 25], "the_same_at_the_conduction_band_meV": [-29, 0, -63], "mean_distance_from_Tc_to_its_4_nearest_Si_Å": [2.413, 2.417, 2.422]}, "charge_0": {"direction": ["[0 1 1]", null, "[1 1 0]"], "change_in_formation_energy_meV": [-7, 0, -10], "mean_distance_from_Tc_to_its_4_nearest_Si_Å": [2.366, 2.37, 2.374]}, "charge_-1": {"change_in_formation_energy_meV": [-77, 0, -40], "mean_distance_from_Tc_to_its_4_nearest_Si_Å": [2.326, 2.329, 2.333]}, "(+1/0)_above_the_valence_band_eV": [-0.062, 0.025, -0.009], "notes": ["At -1% and +1%, (+1/0) lies in the valence band, so the charge +1 isn't stable in the gap there, though the supercell holds it."], "(0/-1)_above_the_valence_band_eV": [0.394, 0.463, 0.434]}}, "run_times": ["HSE06 relaxation and search for lower states of the perfect supercell, in the DFT code (256 atoms): 30 s on one H200.", "HSE06 relaxation and search for lower states, in the DFT code, 3 runs (256 atoms): 42 to 111 s each on one H200.", "HSE06 relaxations and searches for lower states under strain of the perfect supercell, in the DFT code, 2 runs (256 atoms): 59 to 105 s each on one H100.", "HSE06 relaxations and searches for lower states under strain of the perfect supercell, in the DFT code, 3 runs (256 atoms): 61 to 110 s each on one H200.", "HSE06 relaxations and searches for lower states under strain, in the DFT code, 3 runs (256 atoms): 266 to 662 s each on one H200.", "DD-r²SCAN relaxation and search for lower states of the perfect supercell, in the DFT code (256 atoms): 62 s on one H200.", "DD-r²SCAN relaxation and search for lower states, in the DFT code, 3 runs (256 atoms): 70 to 144 s each on one H200.", "r²SCAN relaxation and search for lower states of the perfect supercell, in the DFT code (256 atoms): 229 s on 16 vCPUs (AMD EPYC).", "r²SCAN relaxation and search for lower states, in the DFT code, 3 runs (256 atoms): 420 to 1,158 s each on 16 vCPUs (Intel Xeon)."]}